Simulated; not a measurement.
{"formula": "In8IrO8", "space_group": "Fm-3m", "property": "magnetic ground state among collinear orders", "method": {"name": "r²SCAN", "program": "dft", "known_error": "On oxides and halides that come out as metals without a U in our tests, it told rightly whether a magnet has a net moment or is an antiferromagnet in 25 of 44, and gave moments to 32 of 38 that have no magnetic order. Its competing phases and elements may have used one too. Put on one zero, their energies agreed within 0.13 meV per atom in nine of ten, but about one magnetic run in fifty ended in another state."}, "notes": ["The moments are spins alone, and a site's is that within a sphere whose radius is about 0.4 of its atom's shortest bond.", "The values with spin–orbit coupling rest on a further run, with no atom moved and the spins started along c. All the others leave it out.", "No start had opposed spins.", "Without a U, r²SCAN can turn an insulating oxide or halide with moments into a metal.", "r²SCAN can give a metal moments that are too large, or that the real one lacks, and can choose the wrong order."], "caution": "Some of these results are doubtful; see the notes after them.", "structure": {"cell": {"a": 10.26}, "sites": [["In", "8c", 0.25, 0.25, 0.25], ["In", "24e", 0.2557, 0, 0], ["Ir", "4a", 0, 0, 0], ["O", "32f", 0.3662, 0.3662, 0.3662]], "relaxed_in": "r²SCAN", "starting_structure": "a guess, made by putting other elements into another crystal's structure, and relaxing or resizing it with learned potentials"}, "values": {"magnetic_order": "ferromagnetic", "kind_of_order_is_decided_in_this_method": false, "net_moment_μB_per_formula_unit": 1.0, "magnetisation_T": 0.043, "site_moments_μB": {"Ir": -0.05, "O": 0.05}, "spin_polarisation_at_fermi_level_percent": -99, "whole_band_gap_of_the_insulating_spin_eV": 1.33, "with_spin_orbit": {"net_spin_moment_μB_per_formula_unit": 0.85}, "without_it_on_the_same_k_points": {"net_spin_moment_μB_per_formula_unit": 1.0}, "list_of_orders": [{"order": "parallel spins", "energy_meV_per_magnetic_atom": 0}, {"order": "no moments", "energy_meV_per_magnetic_atom": 53}]}, "ground_state": {"method": "r²SCAN", "program": "dft", "energy_above_hull_meV_per_atom": 47}, "notes_on_the_results": {"notes": ["By their coarse meshes of k-points, the list's energies can be several meV off.", "The polarisation is averaged over about 0.1 eV, and is negative since it favours the minority spin.", "This is the lowest state found from two collinear starts. The list's distances and energies, per Ir, are from rougher runs with fewer k-points, on the structure relaxed from parallel spins. With the full k-points, and relaxed only where that promised a gain, the best other state lies 51 meV per Ir higher. Most of the moment lies outside the spheres of the atoms that count as magnetic, so these energies aren't couplings between those atoms' spins.", "The ground state's Fermi level lies less than 0.1 eV below a gap of about 1.0 eV, with 1 hole between them for every 17 atoms. It is a half-metal, with its gap in the majority spin."]}}